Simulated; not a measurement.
{"property": "local vibrational modes of a defect", "host": "silicon", "formula": "Si", "defect": "a vacancy of Si paired with an interstitial H", "symbol": "v_Si–H_i", "charge": "0", "space_group_of_the_host": "Fd-3m", "series": ["Local modes of an interstitial H paired with another defect, in silicon", "Local modes of v_Si–H_i in silicon, by charge", "Local modes of v_Si–H_i(0) across hosts"], "method": "Every value is calculated by DFT, and not measured, in the plane-wave PAW program VASP 6.6.1, and is in the meta-GGA r²SCAN unless it's under another method's name. The cell has 216 sites, on the lattice of r²SCAN in our DFT code, with one mean-value k-point, a cutoff of 500 eV and the PAW files H_GW and Si. Each run began with a rough one in PBEsol. The form and spin that it starts from were the lowest at this charge in HSE06, in a search of many sites, shapes and spins in our DFT code, on an earlier build, in which this charge is stable for some Fermi levels. That leaves out states whose carrier spreads into the host's bands. Such a search misses a lower form in about 4% of cases. r²SCAN relaxed that start, and moved the light atom (H#1) by ±0.02 Å along three axes. The other force constants began as the perfect supercell's in r²SCAN, with guessed springs for new bonds. Those that a local mode needs were then calculated, by further moves along it, until at least 95% of it lay along calculated moves. That analysis is by our own code. To compare methods, r²SCAN, the screened hybrid HSE06 and the GGAs PBEsol and RPBE were each set to relax the defect in a cell of 64 sites with one k-point, and to move it there along the highest of those modes, up to three (only the highest of a degenerate set), allowing for a small change in their shape. All keep that one lattice. Each method's own would change its values. A stretch's anharmonic levels solve Schrödinger's equation on r²SCAN's curve along that mode alone. That leaves out its coupling to bends, rotation and the neighbours' own motion, which matters most for H between two atoms or in a strong hydrogen bond. There is no dispersion term, spin–orbit coupling, temperature or zero-point expansion of the lattice.", "lab_check": "For modes of H, r²SCAN passed a check against 43 measured lines, mostly stretches, in Si, Ge, III–V and II–VI compounds and oxides. Taking the anharmonic fundamental where one is given, it was 3.3% off on average and 12% at worst, and its changes between defects in one host were 15% off, with the right sign in all 61 that were over 3%. Ten of those stretches have only a harmonic value, which was 5% too high on average. With the same anharmonic shifts, HSE06 was about 4% off (mostly too high), PBEsol 6% (mostly too low) and RPBE 3%. Over both H and heavier atoms, 45 isotope shifts were 4.6% off. Most of the measured lines were read in abstracts, reviews and tables, and no mode in a gap of the host's bands was among them.", "known_error": "In four defects in silicon, a 2×2×2 k-mesh changed the local modes in this cell by at most 1.3%. But it changed the two of H beside Pt by 6% and 25%, and H beside Ag didn't converge on it, so a defect with a deep level and a soft bond can be much further off. Harder PAW files at 950 eV changed 115 defects' modes by 0.5% on average and 7% at most. Moving every atom changed three defects' by at most 0.2%. A mode near a band's edge can count as local in one cell and not in another, and one can be missed if it's weakly localised, above all in a gap, or if it lies mostly on a displaced neighbour. Under 1,000 cm⁻¹ HSE06's values, which come from its forces, are now and then rough. ", "definitions": "A local mode here lies outside the perfect crystal's phonon bands (over 1% above their top, or in a gap and 2.5% clear of them), and has at least 30% of its kinetic energy on the light atoms and their neighbours. The defect's other atoms may have modes of their own, which are given apart, and only where they were calculated and lie over 2% above the bands. The point group is that of the atoms within about 3 Å of the defect, to 0.05 Å. Modes that it makes degenerate are given as one, at their mean, since the cell's shape and its k-points can split them, and can lower the point group too. Wavenumbers are harmonic unless they're called anharmonic, and are for each element's commonest isotope. Whether a mode shows in infrared absorption or Raman scattering isn't calculated. A light atom's force constants and own wavenumbers are with every other atom held, along its three principal axes, and aren't lines of a spectrum. Its quartiles are those of the wavenumbers among which its kinetic energy along that axis is shared once all atoms move. Inside the host's bands these are rough, since they rest mostly on the perfect crystal's force constants, and are no sharp lines. A small v is a vacancy.", "structure_in_r²SCAN": {"shape": "One H lies between the sites, with 1 Si at 1.48 Å. A 4-fold site of Si is empty, 1.05 Å from the H.", "point_group": "Cs", "atoms_Å": {"H#1": "0.000 0.000 0.000", "Si#2": "-0.894 -0.894 0.779", "Si#3": "1.955 1.954 0.675"}, "largest_force_left_eV/Å": 0.009}, "electrons_in_r²SCAN": {"net_spin_μB": 1, "moments_in_the_atoms'_spheres_μB": {"Si#3": 0.22}, "least_gap_within_one_spin_at_the_k_point_eV": 0.54, "energies_of_other_net_spins_above_it_unrelaxed_with_64_sites_and_one_k_point_eV": {"3 μB": 0.99}}, "top_of_the_host's_phonon_bands_in_r²SCAN": "519 cm⁻¹, from the force constants of a perfect cell of 216 sites.", "local_modes": [{"r²SCAN_wavenumber_cm⁻¹": 2160, "degeneracy": 1, "lies": "316% above the host's phonon bands", "motion": "It mainly stretches Si#2–H#1.", "shares_of_its_kinetic_energy": {"H#1": 0.97, "Si#2": 0.03}, "moves_for_a_longest_of_1": {"H#1": "0.60 0.60 -0.54"}, "changes_of_bonds_with_those_moves": {"H#1–Si#2": 1.03}, "direction_of_H#1's_move": "3° from a ⟨111⟩ direction", "isotopes_in_r²SCAN": [{"change": "D in place of H at H#1", "wavenumber_cm⁻¹": 1552, "shift_cm⁻¹": -607.7, "ratio_of_H's_to_D's": 1.391}, {"change": "³⁰Si in place of ²⁸Si at Si#2", "wavenumber_cm⁻¹": 2158, "shift_cm⁻¹": -2.3}], "anharmonic_in_r²SCAN": {"fundamental_cm⁻¹": 2068, "change_from_the_harmonic_%": -4.3, "first_overtone_cm⁻¹": 4039, "fundamental_with_D_cm⁻¹": 1505, "ratio_of_H's_to_D's": 1.374, "change_in_Si#2–H#1_in_Å_and_energy_in_eV": ["-0.322 1.498", "-0.161 0.284", "0.000 0.000", "0.161 0.168", "0.322 0.525", "0.484 0.921"]}, "by_method_with_64_sites_and_one_k_point_cm⁻¹": {"r²SCAN": 2124, "HSE06": 2131, "PBEsol": 1974, "RPBE": 2056}, "methods'_range_as_%_of_their_mean": 7.6}, {"r²SCAN_wavenumber_cm⁻¹": 616, "degeneracy": 1, "lies": "19% above the host's phonon bands", "motion": "H#1 moves across its bond to Si#2: a bend, or wag.", "shares_of_its_kinetic_energy": {"H#1": 0.81, "Si#2": 0.08}, "moves_for_a_longest_of_1": {"H#1": "-0.70 0.72 0.02", "Si#2": "0.04 -0.04 0.00"}, "direction_of_H#1's_move": "2° from a ⟨110⟩ direction", "isotopes_in_r²SCAN": [{"change": "D in place of H at H#1", "no_value": "It then mixes with other modes, or no longer counts as local."}, {"change": "³⁰Si in place of ²⁸Si at Si#2", "wavenumber_cm⁻¹": 615, "shift_cm⁻¹": -1.6}], "by_method_with_64_sites_and_one_k_point_cm⁻¹": {"r²SCAN": 609, "HSE06": 613, "PBEsol": 561, "RPBE": 586}, "methods'_range_as_%_of_their_mean": 8.6}, {"r²SCAN_wavenumber_cm⁻¹": 590, "degeneracy": 1, "lies": "14% above the host's phonon bands", "motion": "H#1 moves across its bond to Si#2: a bend, or wag.", "shares_of_its_kinetic_energy": {"H#1": 0.77, "Si#2": 0.1}, "moves_for_a_longest_of_1": {"H#1": "0.39 0.36 0.85", "Si#2": "-0.03 -0.03 -0.05"}, "direction_of_H#1's_move": "23° from a ⟨111⟩ direction", "isotopes_in_r²SCAN": [{"change": "D in place of H at H#1", "no_value": "It then mixes with other modes, or no longer counts as local."}], "by_method_with_64_sites_and_one_k_point_cm⁻¹": {"r²SCAN": 569, "HSE06": 599, "PBEsol": 508, "RPBE": 540}, "methods'_range_as_%_of_their_mean": 16.3}], "light_atoms_in_r²SCAN": [{"atom": "H#1", "neighbours_Å": {"Si#2": 1.485}, "principal_axes": [{"axis": "-0.60 -0.60 0.54", "force_constant_eV/Å²": 16.7, "own_wavenumber_cm⁻¹": 2126, "quartiles_cm⁻¹": [2160, 2160, 2160]}, {"axis": "-0.69 0.72 0.03", "force_constant_eV/Å²": 1.26, "own_wavenumber_cm⁻¹": 584, "quartiles_cm⁻¹": [620, 620, 620]}, {"axis": "0.40 0.36 0.84", "force_constant_eV/Å²": 1.14, "own_wavenumber_cm⁻¹": 555, "quartiles_cm⁻¹": [590, 590, 590]}], "harmonic_zero_point_energy_saved_by_D_meV": 58}], "bonds_by_method_with_64_sites_and_one_k_point_Å": {"H#1–Si#2": {"r²SCAN": 1.491, "HSE06": 1.493, "PBEsol": 1.519, "RPBE": 1.503}}, "host_crystal": {"primitive_cell_Å": ["0.0000 2.7221 -2.7221", "-2.7221 -2.7221 0.0000", "0.0000 2.7221 2.7221"], "supercell_matrices": {"216 sites": [[-3, -6, -3], [-3, 0, 3], [-3, 0, -3]], "64 sites": [[-2, -4, -2], [-2, 0, 2], [-2, 0, -2]]}}, "run_times": ["r²SCAN relaxation, force constants and local modes, in VASP, in the main cell (216 atoms): 7,471 s on 32 vCPUs (AMD EPYC).", "r²SCAN relaxation and displacements, in VASP, in the small cell (64 atoms): 595 s on 16 vCPUs (AMD EPYC).", "HSE06 relaxation and displacements, in VASP, in the small cell (64 atoms): 1,257 s on 32 vCPUs (AMD EPYC).", "PBEsol relaxation and displacements, in VASP, in the small cell (64 atoms): 311 s on 16 vCPUs (AMD EPYC).", "RPBE relaxation and displacements, in VASP, in the small cell (64 atoms): 191 s on 16 vCPUs (AMD EPYC).", "r²SCAN single point at another spin, in VASP, in the small cell (64 atoms): 39 s on 16 vCPUs (Intel Xeon)."]}